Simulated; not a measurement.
{"material": "P6₃/mmc MoSe₂(0001) on R-3m BaSiF₆(11-20)", "family": "junctions of semiconductors and insulators", "design": {"substrate": "BaSiF6", "film": "MoSe2", "fit": 1}, "method": "One abrupt interface between two stoichiometric slabs in vacuum, at 0 K, with the film strained to the substrate. Indices are on the axes of each space group's standard setting. Each crystal was relaxed beforehand in r²SCAN+rVV10 in VASP. The learned potential PET-MAD ranked its faces and endings, and with D3 chose the arrangement, and but for magnetic metals and some other magnets set the film's thinning and inner displacements and each slab's far face, which DFT holds as they are. r²SCAN+rVV10 in our DFT code (PAW, 480 eV, dipole correction) relaxed up to 6 Å on each side of the interface, and the same atoms of each slab alone, for up to three pairs of endings. The values are those of the pair with the highest work of separation less the cost of its two cuts, which is the potential's less what the bare slabs gain in DFT. Band edges are those of the unstrained bulk crystals in HSE06, plus any spin–orbit shift from r²SCAN in VASP, lined up by the atoms' potentials in each slab's middle, and followed to the interface along any field there.", "check_against_measurements": {"summary": "The valence offsets were compared with published measurements on 103 pairs, whatever face was measured, and the conduction offsets on 40, many of them derived from measured gaps. They were 0.91 and 0.93 eV off (root mean square). Half of the valence offsets were within 0.38 eV, but 19 missed by over 1 eV, and the worst by 3.9 eV. Sorted afterwards, those with a face that is said to be made neutral by a partly filled plane, or with a warning of a field, did no better than predicting no change, and those with a gap of over 6 eV were about 1.2 eV off. The work and the dipole are unchecked. About a fifth of the library was added after this comparison: most of its magnets, ordered alloys and semimetals, every crystal of over 24 atoms, and those with Pr, Nd or a noble gas.", "properties": {"valence offset": {"bar": "missed, with a mean error in a change of 0.92 eV, against a bar of 0.35 and 1.76 for predicting no change", "least_change_taken_as_resolved": "0.95 eV"}, "conduction offset": {"bar": "missed, with a mean error in a change of 0.70 eV, against a bar of 0.35 and 1.42 for predicting no change", "least_change_taken_as_resolved": "0.95 eV"}}}, "warnings": ["Nothing tests how far the two crystals would react in time, or whether this interface could be grown. Other faces, endings or oxygen contents can give very different values."], "substrate": {"formula": "BaSiF6", "space_group": "R-3m", "lattice_lengths_A": [7.131, 7.131, 6.939], "face": "(11-20)", "cells_in_the_ending": 1, "outer_planes_before_relaxing": "F₂, BaSiF₂ at 1.2 Å, F₂ at 2.4 Å", "on_the_relaxed_bare_face": "each element's outermost atom lies at a depth of 0.0 Å for F, 1.1 Å for Si and 1.3 Å for Ba", "hse06_gap_eV": 10.32, "r2scan_rvv10_gap_without_spin_orbit_coupling_eV": 8.84, "spin_orbit_coupling_included": true, "bare_ionisation_energy_eV": 10.5, "bare_electron_affinity_eV": 0.18}, "film": {"formula": "MoSe2", "space_group": "P6_3/mmc", "lattice_lengths_A": [3.31, 3.31, 13.126], "face": "(0001)", "cells_in_the_ending": 1, "outer_planes_before_relaxing": "Se, Mo at 1.7 Å", "on_the_relaxed_bare_face": "each element's outermost atom lies at a depth of 0.0 Å for Se and 1.7 Å for Mo", "note": "The lattice lengths are the unstrained crystal's, and the bare levels the strained film's.", "hse06_gap_eV": 1.4, "r2scan_rvv10_gap_without_spin_orbit_coupling_eV": 1.0, "spin_orbit_coupling_included": true, "bare_ionisation_energy_eV": 5.4, "bare_electron_affinity_eV": 3.99}, "fit": "9 cells of MoSe₂(0001) on 3 of BaSiF₆(11-20), with [4-510] along [2-201], in 85.7 Å² and 252 atoms; the film is strained by +3.4% and −2.9% in the plane and +0.3% along its normal", "values": {"valence_offset_eV": 5.11, "conduction_offset_eV": -3.8, "work_of_separation_J_per_m2": 0.27, "shortest_distance_across_A": 3.02, "interface_dipole_eV": 0.01, "alignment": "straddling (type I), with the lower conduction edge in MoSe₂ and the higher valence edge in MoSe₂"}, "standard_errors": {}, "definitions": {"valence_offset_eV": "The film's valence edge less the substrate's.", "conduction_offset_eV": "The film's conduction edge less the substrate's.", "work_of_separation_J_per_m2": "The energy to part the interface into two relaxed slabs, with the film still strained.", "shortest_distance_across_A": "The shortest distance between an atom of the substrate and one of the film.", "interface_dipole_eV": "How far joining raises the film's levels against the substrate's, from where a common vacuum level puts them."}, "search": ["the learned potential PET-MAD, with D3's dispersion, relaxed 32 placings, and has a work of separation of 0.34 J/m² for this one", "BaSiF₆ ends, before relaxing and in one cell of its face, in F₂, BaSiF₂ at 1.2 Å, F₂ at 2.4 Å", "MoSe₂ ends, before relaxing and in one cell of its face, in Se, Mo at 1.7 Å"], "other_endings": [], "bonding": "shortest distance across 3.02 Å (Se–F, the film's atom first); contacts within 1.17 times their covalent radii and 0.7 Å of both atoms' shortest: none", "structure": {"cell_A": [[-6.046, 6.049, 0.0], [-8.121, -6.049, 0.0], [0.0, 0.0, 60.48]], "symbols": "F F Ba Si F F F F F F Ba Si F F F F F F Ba Si F F F F F F Ba Si F F F F F F Ba Si F F F F F F Ba Si F F F F F F Ba Si F F F F F F Ba Si F F F F F F Ba Si F F F F F F Ba Si F F F F F F Ba Si F F F F F F Ba Si F F F F F F Ba Si F F F F F F Ba Si F F F F F F Ba Si F F F F F F Ba Si F F F F F F Ba Si F F F F F F Ba Si F F F F Se Mo Se Se Mo Se Se Mo Se Se Mo Se Se Mo Se Se Mo Se Se Mo Se Se Mo Se Se Mo Se Se Mo Se Se Mo Se Se Mo Se Se Mo Se Se Mo Se Se Mo Se Se Mo Se Se Mo Se Se Mo Se Se Mo Se Se Mo Se Se Mo Se Se Mo Se Se Mo Se Se Mo Se Se Mo Se Se Mo Se Se Mo Se Se Mo Se Se Mo Se Se Mo Se Se Mo Se Se Mo Se Se Mo Se Se Mo Se Se Mo Se Se Mo Se", "substrate_atoms": 144, "positions_from_the_learned_potential_A": [[-6.04, 0.62, 7.17], [-3.41, -0.63, 7.18], [-5.38, 3.02, 8.45], [-2.36, -0.0, 8.3], [-7.62, 4.52, 8.33], [-7.87, 1.52, 8.33], [-3.4, -0.57, 9.54], [-6.03, 0.57, 9.54], [-6.66, 3.56, 10.8], [-8.83, 2.49, 10.8], [-14.17, -0.0, 11.94], [-7.74, 3.02, 11.99], [-7.04, 1.49, 11.98], [-2.4, -1.49, 11.98], [-8.83, 2.49, 13.17], [-6.66, 3.56, 13.17], [-6.0, 0.54, 14.36], [-3.45, -0.54, 14.36], [-5.38, 3.02, 15.55], [-2.36, -0.0, 15.55], [-7.7, 4.51, 15.55], [-7.79, 1.54, 15.55], [-3.45, -0.54, 16.74], [-6.0, 0.54, 16.74], [-6.66, 3.56, 17.93], [-8.83, 2.49, 17.93], [-6.05, 6.05, 19.12], [-7.75, 3.02, 19.12], [-7.04, 1.48, 19.12], [-2.41, -1.48, 19.12], [-8.83, 2.49, 20.3], [-6.66, 3.56, 20.3], [-6.0, 0.54, 21.5], [-3.45, -0.54, 21.5], [-5.39, 3.02, 22.68], [-2.36, -0.0, 22.67], [-7.7, 4.51, 22.67], [-7.79, 1.53, 22.71], [-3.44, -0.55, 23.87], [-5.98, 0.51, 23.86], [-6.73, 3.6, 25.13], [-8.81, 2.43, 25.13], [-9.44, -0.03, 26.17], [-7.75, 2.99, 26.35], [-6.93, 1.48, 26.32], [-2.52, -1.55, 26.38], [-8.77, 2.32, 27.5], [-6.71, 3.63, 27.49], [-1.31, 0.62, 7.17], [-12.86, -0.63, 7.18], [-8.78, -3.03, 8.45], [-11.8, -0.0, 8.3], [-11.02, -1.53, 8.33], [-3.15, 1.52, 8.33], [-12.85, -0.57, 9.54], [-1.31, 0.57, 9.54], [-10.06, -2.49, 10.8], [-4.11, 2.49, 10.8], [-9.44, -0.0, 11.94], [-11.14, -3.02, 11.99], [-2.32, 1.49, 11.98], [-11.84, -1.49, 11.98], [-4.11, 2.49, 13.17], [-10.06, -2.49, 13.17], [-1.27, 0.54, 14.36], [-12.89, -0.54, 14.36], [-8.78, -3.02, 15.55], [-11.81, -0.0, 15.55], [-11.1, -1.54, 15.55], [-3.07, 1.54, 15.55], [-12.89, -0.54, 16.74], [-1.27, 0.54, 16.74], [-10.06, -2.49, 17.93], [-4.11, 2.49, 17.93], [-9.44, -0.0, 19.12], [-3.02, 3.02, 19.12], [-2.32, 1.48, 19.12], [-11.85, -1.48, 19.12], [-4.11, 2.49, 20.3], [-10.06, -2.49, 20.3], [-1.27, 0.54, 21.5], [-12.89, -0.54, 21.5], [-8.78, -3.03, 22.68], [-11.8, -0.01, 22.67], [-11.1, -1.55, 22.68], [-3.07, 1.53, 22.71], [-12.88, -0.56, 23.87], [-1.27, 0.53, 23.86], [-10.12, -2.48, 25.13], [-4.11, 2.44, 25.15], [-4.72, -0.03, 26.19], [-3.05, 3.01, 26.36], [-2.26, 1.48, 26.35], [-11.94, -1.51, 26.36], [-4.09, 2.41, 27.52], [-10.12, -2.42, 27.5], [-10.76, 0.62, 7.17], [-8.14, -0.63, 7.18], [-10.1, 3.02, 8.45], [-7.08, -0.0, 8.3], [-6.29, -1.53, 8.33], [-6.55, -4.53, 8.33], [-8.13, -0.57, 9.54], [-10.75, 0.57, 9.54], [-5.34, -2.49, 10.8], [-7.5, -3.56, 10.8], [-4.72, -0.0, 11.94], [-6.42, -3.02, 11.99], [-11.76, 1.49, 11.98], [-7.12, -1.49, 11.98], [-7.51, -3.56, 13.17], [-5.33, -2.49, 13.17], [-10.72, 0.54, 14.36], [-8.17, -0.54, 14.36], [-10.11, 3.02, 15.55], [-7.08, -0.0, 15.55], [-6.38, -1.54, 15.55], [-6.47, -4.51, 15.55], [-8.17, -0.54, 16.74], [-10.72, 0.54, 16.74], [-5.33, -2.49, 17.93], [-7.51, -3.56, 17.93], [-4.72, -0.0, 19.12], [-6.42, -3.02, 19.12], [-11.76, 1.48, 19.12], [-7.13, -1.48, 19.12], [-7.51, -3.56, 20.3], [-5.33, -2.49, 20.3], [-10.72, 0.54, 21.5], [-8.17, -0.54, 21.5], [-10.1, 3.02, 22.68], [-7.08, -0.01, 22.66], [-6.37, -1.54, 22.67], [-6.46, -4.52, 22.71], [-8.15, -0.56, 23.88], [-10.72, 0.53, 23.86], [-5.38, -2.48, 25.12], [-7.5, -3.59, 25.15], [-6.06, 6.03, 26.17], [-6.41, -3.06, 26.35], [-11.7, 1.45, 26.3], [-7.18, -1.51, 26.39], [-7.44, -3.68, 27.51], [-5.32, -2.48, 27.47], [-8.27, 1.84, 53.31], [-9.09, 0.07, 51.65], [-8.27, 1.84, 50.01], [-9.08, 0.08, 46.71], [-8.26, 1.86, 45.06], [-9.08, 0.08, 43.4], [-8.26, 1.86, 40.13], [-9.08, 0.09, 38.47], [-8.26, 1.86, 36.81], [-9.06, 0.16, 33.49], [-8.23, 1.94, 31.84], [-9.06, 0.16, 30.2], [-5.56, 3.86, 53.31], [-6.39, 2.09, 51.65], [-5.56, 3.86, 50.01], [-6.38, 2.1, 46.71], [-5.56, 3.87, 45.06], [-6.38, 2.1, 43.4], [-5.55, 3.88, 40.13], [-6.38, 2.1, 38.47], [-5.55, 3.88, 36.81], [-6.35, 2.17, 33.5], [-5.52, 3.94, 31.85], [-6.35, 2.17, 30.2], [-5.35, 0.5, 53.31], [-6.17, -1.28, 51.65], [-5.35, 0.5, 50.01], [-6.17, -1.26, 46.71], [-5.34, 0.51, 45.06], [-6.17, -1.26, 43.4], [-5.34, 0.51, 40.13], [-6.17, -1.26, 38.47], [-5.34, 0.52, 36.81], [-6.14, -1.19, 33.5], [-5.32, 0.58, 31.85], [-6.14, -1.19, 30.21], [-10.97, -0.18, 53.31], [-11.8, -1.95, 51.65], [-10.98, -0.18, 50.01], [-11.79, -1.93, 46.71], [-10.97, -0.16, 45.06], [-11.79, -1.93, 43.4], [-10.97, -0.16, 40.13], [-11.79, -1.93, 38.47], [-10.97, -0.16, 36.81], [-11.77, -1.86, 33.5], [-10.94, -0.09, 31.85], [-11.76, -1.86, 30.2], [-2.64, 2.51, 53.31], [-3.47, 0.74, 51.65], [-2.65, 2.51, 50.01], [-3.46, 0.76, 46.71], [-2.64, 2.53, 45.06], [-3.46, 0.76, 43.4], [-2.64, 2.53, 40.13], [-3.46, 0.76, 38.47], [-2.64, 2.53, 36.81], [-3.43, 0.83, 33.5], [-2.61, 2.6, 31.85], [-3.43, 0.82, 30.21], [-2.43, -0.85, 53.31], [-9.3, 3.43, 51.65], [-2.43, -0.85, 50.01], [-9.3, 3.44, 46.71], [-2.43, -0.83, 45.06], [-9.3, 3.44, 43.4], [-2.43, -0.83, 40.13], [-9.3, 3.45, 38.47], [-2.43, -0.83, 36.81], [-9.27, 3.52, 33.5], [-2.39, -0.76, 31.86], [-9.26, 3.53, 30.2], [-8.06, -1.52, 53.31], [-8.88, -3.29, 51.65], [-8.06, -1.52, 50.01], [-8.87, -3.28, 46.71], [-8.05, -1.51, 45.06], [-8.87, -3.28, 43.4], [-8.05, -1.5, 40.13], [-8.87, -3.27, 38.47], [-8.05, -1.5, 36.81], [-8.84, -3.2, 33.5], [-8.03, -1.43, 31.85], [-8.84, -3.21, 30.21], [-7.85, -4.88, 53.31], [-6.6, 5.45, 51.65], [-7.85, -4.88, 50.01], [-6.59, 5.46, 46.71], [-7.84, -4.87, 45.06], [-6.59, 5.46, 43.4], [-7.84, -4.86, 40.13], [-6.59, 5.46, 38.47], [-7.84, -4.86, 36.81], [-6.55, 5.53, 33.5], [-7.8, -4.79, 31.86], [-6.55, 5.54, 30.2], [-5.14, -2.87, 53.31], [-12.01, 1.41, 51.65], [-5.14, -2.87, 50.01], [-12.0, 1.43, 46.71], [-5.13, -2.85, 45.06], [-12.0, 1.43, 43.4], [-5.13, -2.85, 40.13], [-12.0, 1.43, 38.47], [-5.13, -2.85, 36.81], [-11.96, 1.5, 33.5], [-5.1, -2.77, 31.85], [-11.96, 1.5, 30.2]], "relaxed_positions_A": [[-6.04, 0.62, 7.17], [-3.41, -0.63, 7.18], [-5.38, 3.02, 8.45], [-2.36, -0.0, 8.3], [-7.62, 4.52, 8.33], [-7.87, 1.52, 8.33], [-3.4, -0.57, 9.54], [-6.03, 0.57, 9.54], [-6.66, 3.56, 10.8], [-8.83, 2.49, 10.8], [-14.17, -0.0, 11.94], [-7.74, 3.02, 11.99], [-7.04, 1.49, 11.98], [-2.4, -1.49, 11.98], [-8.83, 2.49, 13.17], [-6.66, 3.56, 13.17], [-6.0, 0.54, 14.36], [-3.45, -0.54, 14.36], [-5.38, 3.02, 15.55], [-2.36, 0.0, 15.55], [-7.7, 4.51, 15.55], [-7.79, 1.54, 15.55], [-3.45, -0.54, 16.74], [-6.0, 0.54, 16.74], [-6.66, 3.56, 17.93], [-8.83, 2.49, 17.93], [-6.05, 6.05, 19.12], [-7.75, 3.02, 19.12], [-7.04, 1.48, 19.12], [-2.41, -1.48, 19.12], [-8.83, 2.49, 20.3], [-6.66, 3.56, 20.3], [-6.0, 0.54, 21.5], [-3.45, -0.54, 21.5], [-5.38, 3.02, 22.71], [-2.36, -0.0, 22.68], [-7.7, 4.51, 22.67], [-7.78, 1.53, 22.68], [-3.44, -0.54, 23.87], [-5.99, 0.52, 23.86], [-6.71, 3.6, 25.07], [-8.79, 2.45, 25.08], [-9.44, -0.02, 26.2], [-7.74, 3.01, 26.3], [-6.94, 1.5, 26.28], [-2.5, -1.53, 26.31], [-8.76, 2.35, 27.44], [-6.69, 3.63, 27.43], [-1.31, 0.62, 7.17], [-12.86, -0.63, 7.18], [-8.78, -3.03, 8.45], [-11.8, -0.0, 8.3], [-11.02, -1.53, 8.33], [-3.15, 1.52, 8.33], [-12.85, -0.57, 9.54], [-1.31, 0.57, 9.54], [-10.06, -2.49, 10.8], [-4.11, 2.49, 10.8], [-9.44, -0.0, 11.94], [-11.14, -3.02, 11.99], [-2.32, 1.49, 11.98], [-11.84, -1.49, 11.98], [-4.11, 2.49, 13.17], [-10.06, -2.49, 13.17], [-1.27, 0.54, 14.36], [-12.89, -0.54, 14.36], [-8.78, -3.02, 15.55], [-11.81, 0.0, 15.55], [-11.1, -1.54, 15.55], [-3.07, 1.54, 15.55], [-12.89, -0.54, 16.74], [-1.27, 0.54, 16.74], [-10.06, -2.49, 17.93], [-4.11, 2.49, 17.93], [-9.44, 0.0, 19.12], [-3.02, 3.02, 19.12], [-2.32, 1.48, 19.12], [-11.85, -1.48, 19.12], [-4.11, 2.49, 20.3], [-10.06, -2.49, 20.3], [-1.27, 0.54, 21.5], [-12.89, -0.54, 21.5], [-8.78, -3.03, 22.7], [-11.8, -0.0, 22.68], [-11.11, -1.54, 22.68], [-3.06, 1.53, 22.69], [-12.88, -0.54, 23.87], [-1.28, 0.53, 23.87], [-10.1, -2.48, 25.08], [-4.1, 2.46, 25.09], [-4.72, -0.01, 26.22], [-3.04, 3.02, 26.31], [-2.26, 1.49, 26.32], [-11.93, -1.5, 26.29], [-4.1, 2.43, 27.44], [-10.09, -2.41, 27.43], [-10.76, 0.62, 7.17], [-8.14, -0.63, 7.18], [-10.1, 3.02, 8.45], [-7.08, -0.0, 8.3], [-6.29, -1.53, 8.33], [-6.55, -4.53, 8.33], [-8.13, -0.57, 9.54], [-10.75, 0.57, 9.54], [-5.34, -2.49, 10.8], [-7.5, -3.56, 10.8], [-4.72, -0.0, 11.94], [-6.42, -3.02, 11.99], [-11.76, 1.49, 11.98], [-7.12, -1.49, 11.98], [-7.51, -3.56, 13.17], [-5.33, -2.49, 13.17], [-10.72, 0.54, 14.36], [-8.17, -0.54, 14.36], [-10.11, 3.02, 15.55], [-7.08, 0.0, 15.55], [-6.38, -1.54, 15.55], [-6.47, -4.51, 15.55], [-8.17, -0.54, 16.74], [-10.72, 0.54, 16.74], [-5.33, -2.49, 17.93], [-7.51, -3.56, 17.93], [-4.72, 0.0, 19.12], [-6.42, -3.02, 19.12], [-11.76, 1.48, 19.12], [-7.13, -1.48, 19.12], [-7.51, -3.56, 20.3], [-5.33, -2.49, 20.3], [-10.72, 0.54, 21.5], [-8.17, -0.54, 21.5], [-10.1, 3.02, 22.7], [-7.08, -0.01, 22.67], [-6.38, -1.55, 22.66], [-6.46, -4.51, 22.69], [-8.16, -0.55, 23.87], [-10.72, 0.52, 23.87], [-5.36, -2.48, 25.07], [-7.5, -3.57, 25.1], [-6.06, 6.04, 26.21], [-6.41, -3.04, 26.3], [-11.7, 1.47, 26.25], [-7.17, -1.51, 26.33], [-7.48, -3.64, 27.43], [-5.31, -2.47, 27.42], [-8.28, 1.87, 53.22], [-9.1, 0.1, 51.56], [-8.28, 1.87, 49.92], [-9.09, 0.11, 46.62], [-8.27, 1.89, 44.96], [-9.09, 0.11, 43.31], [-8.27, 1.89, 40.04], [-9.09, 0.12, 38.38], [-8.27, 1.89, 36.72], [-9.08, 0.18, 33.45], [-8.26, 1.95, 31.8], [-9.09, 0.17, 30.15], [-5.57, 3.89, 53.22], [-6.39, 2.12, 51.56], [-5.57, 3.89, 49.92], [-6.39, 2.13, 46.62], [-5.56, 3.9, 44.96], [-6.39, 2.13, 43.31], [-5.56, 3.91, 40.04], [-6.39, 2.13, 38.38], [-5.56, 3.91, 36.72], [-6.38, 2.19, 33.46], [-5.55, 3.96, 31.8], [-6.37, 2.18, 30.15], [-5.36, 0.53, 53.22], [-6.18, -1.24, 51.56], [-5.36, 0.53, 49.92], [-6.18, -1.23, 46.62], [-5.35, 0.54, 44.96], [-6.17, -1.23, 43.31], [-5.35, 0.55, 40.04], [-6.18, -1.23, 38.38], [-5.35, 0.55, 36.72], [-6.17, -1.17, 33.46], [-5.34, 0.6, 31.82], [-6.17, -1.16, 30.16], [-10.98, -0.15, 53.22], [-11.81, -1.92, 51.56], [-10.99, -0.15, 49.92], [-11.8, -1.9, 46.62], [-10.98, -0.13, 44.96], [-11.8, -1.9, 43.31], [-10.98, -0.13, 40.04], [-11.8, -1.9, 38.38], [-10.98, -0.13, 36.72], [-11.79, -1.84, 33.46], [-10.97, -0.07, 31.81], [-11.79, -1.84, 30.15], [-2.65, 2.54, 53.22], [-3.48, 0.77, 51.56], [-2.65, 2.54, 49.92], [-3.47, 0.79, 46.62], [-2.65, 2.56, 44.96], [-3.47, 0.79, 43.31], [-2.64, 2.56, 40.04], [-3.47, 0.79, 38.38], [-2.65, 2.56, 36.72], [-3.46, 0.85, 33.46], [-2.63, 2.62, 31.81], [-3.46, 0.84, 30.16], [-2.44, -0.82, 53.22], [-9.31, 3.46, 51.56], [-2.44, -0.82, 49.92], [-9.3, 3.48, 46.62], [-2.43, -0.8, 44.96], [-9.3, 3.48, 43.31], [-2.43, -0.8, 40.04], [-9.3, 3.48, 38.38], [-2.43, -0.8, 36.72], [-9.29, 3.53, 33.46], [-2.42, -0.74, 31.81], [-9.29, 3.55, 30.16], [-8.07, -1.49, 53.22], [-8.89, -3.26, 51.56], [-8.07, -1.49, 49.92], [-8.88, -3.25, 46.62], [-8.06, -1.47, 44.96], [-8.88, -3.25, 43.31], [-8.06, -1.47, 40.04], [-8.88, -3.24, 38.38], [-8.06, -1.47, 36.72], [-8.87, -3.19, 33.47], [-8.05, -1.42, 31.81], [-8.87, -3.19, 30.17], [-7.85, -4.85, 53.22], [-6.6, 5.48, 51.56], [-7.86, -4.85, 49.92], [-6.6, 5.49, 46.62], [-7.85, -4.83, 44.96], [-6.6, 5.49, 43.31], [-7.85, -4.83, 40.04], [-6.6, 5.5, 38.38], [-7.85, -4.83, 36.72], [-6.58, 5.55, 33.46], [-7.83, -4.77, 31.81], [-6.58, 5.56, 30.15], [-5.15, -2.83, 53.22], [-12.02, 1.44, 51.56], [-5.15, -2.83, 49.92], [-12.01, 1.46, 46.62], [-5.14, -2.82, 44.96], [-12.01, 1.46, 43.31], [-5.14, -2.82, 40.04], [-12.01, 1.46, 38.38], [-5.14, -2.81, 36.72], [-12.0, 1.52, 33.46], [-5.13, -2.75, 31.81], [-12.0, 1.52, 30.16]], "largest_force_eV_per_A": 0.23}, "run_times": ["structure search with the learned potential PET-MAD and D3 (252 atoms): 1,033 s on 16 vCPUs (AMD EPYC).", "r²SCAN+rVV10 potentials and edges of a bulk crystal in our DFT code, 2 runs (6 to 8 atoms): 5 to 7 s each on 16 vCPUs (AMD EPYC, Intel Xeon).", "HSE06 band edges of a bulk crystal in our DFT code, 2 runs (6 to 8 atoms): 8 to 9 s each on 16 vCPUs (AMD EPYC).", "r²SCAN+rVV10 relaxation of a slab in our DFT code, 3 runs (108 to 252 atoms): 75 to 2,145 s each on 16 vCPUs (AMD EPYC, Intel Xeon).", "r²SCAN+rVV10 single point of a slab in our DFT code, 3 runs (108 to 252 atoms): 110 to 581 s each on 16 vCPUs (AMD EPYC)."]}